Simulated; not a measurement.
{"subject": "Diffusion of O as an interstitial along the coincidence interface of C54 TiSi2(001) with two sheets of graphene", "series": ["Interstitials diffusing along the coincidence interface of C54 TiSi2(001) with two sheets of graphene, in which the moving element changes", "Diffusion of O as an interstitial along interfaces of TiSi2 (C54), in which the liner or cap changes"], "method": "Plane-wave PAW r²SCAN+rVV10, at a cutoff of 540 eV, with no spin–orbit coupling, zero-point energy, tunnelling or entropy. The periodic cell has 111 sites and one defect, 8.2 Å from its images. Its size is fixed, as are the atoms at its second interface, 16.0 Å away through the TiSi2 and 6.6 Å on the other side. The sheets were kept from sliding as a whole. The perfect crystal's cell has 96 sites, and meshes that are about as dense. A learned potential proposed the defect's forms and the hops between them, some of several atoms at once, from 4.5 Å into the TiSi2, where heights are negative, to 1.0 Å beyond the interface. The guest wasn't tried on the sites of the C or inside that, where it may lie lower. An optimiser of ours then relaxed on r²SCAN+rVV10's forces the forms that might be lowest, and the forms and saddles of the lowest routes, aiming at 0.03 eV/Å, on 6 k-points and with a Gaussian smearing of 0.25 eV. Those runs had no spin. Hops in which atoms pass from site to site in a ring round the cell, or that take an antisite about half its width from the rest of the defect, were left out. Each relaxed hop was traced from end to end, in steps that move no atom by more than about 1 Å, so a short one may have no points but its ends and its top. No frequencies were calculated. Each energy is a single point on 41 k-points, with a search for lower electronic states, extrapolated from a smearing of 0.15 eV. There the program solves a few k-points and interpolates to the rest, and the search's trials take a coarser mesh. The other methods are such single points on r²SCAN+rVV10's deciding structures, on 41 k-points, scaled to their own volume of TiSi2: rev-vdW-DF2 (510 eV, lengths × 1.0059) and RPBE+D4 (510 eV, lengths × 0.9936). Lengths, charges and moments are r²SCAN+rVV10's. A route is a chain of hops that carries O on without end, at least partly along the named direction, and its migration barrier is its highest point over that defect's lowest form. Each migration barrier counts from the lowest state in its own cell, so where the interface binds the mover it can have a higher one than the crystal and still carry more.", "known_errors": "In random cases without a gap, a second search, twice as hard and on another potential, changed the easiest direction's value by 0.03 eV on average (2% of the mean value), and by over 0.1 eV in 4 of 32, and the other direction's by 0.02 eV on average (1% of the mean value), and by over 0.1 eV in 3 of 32. In tests, mostly of metals' grain boundaries, a new search in a cell of about twice the area changed the easiest direction's value by 0.15 eV on average (8% of the mean value), and by over 0.1 eV in 7 of 12, and the other direction's by 0.13 eV on average (6% of the mean value), and by over 0.1 eV in 3 of 11. One ordered boundary or interface at 0 K isn't a real one, which is more disordered and has many routes.", "lab_check": "This sort missed its lab check, of activation energies along wires' interfaces. Differences between liners or caps were off by 0.39 eV, or 128% of their measured size. Real liners and caps are often amorphous, and ours are crystals.", "clean_interface": {"method": "r²SCAN+rVV10", "surface_cells_of_wire_and_partner": [1, 4], "angle_between_their_shortest_lattice_vectors_deg": 0.1, "wire_strain_percent": 0, "partner_principal_strains_percent": [-2.8, -3.4], "wire_thickness_A": 16.0, "partner_thickness_A": 6.6, "wire_atoms_in_a_full_layer": 9, "wire_atoms_added_at_the_interface": 0, "wires_outer_layers": [{"atoms": 1, "spacing_from_the_partners_first_layer_A": 2.15}, {"atoms": 8, "spacing_from_the_partners_first_layer_A": 3.26}], "pairs_across_the_interface": {"Si-C": {"shortest_A": 3.19}, "Ti-C": {"shortest_A": 2.44, "within_2.83_A": {"pairs_per_nm2": 10.2, "mean_A": 2.48}}}, "work_of_parting_one_layer_within_the_wire_J_m2": 3.76, "found_by": "learned potentials' searches over translations and the number of the wire's formula units, with the lowest forms relaxed in r²SCAN+rVV10. The orientation and termination were chosen, and the interface was kept sharp.", "antisites": "The clean interface already has Si on a site of the crystal's Ti (2.0 Å from the plane). Sites here are named by their atoms in the clean cell. So a guest or vacancy in such an atom's place is really on the other sublattice, and its binding includes that antisite's removal, while the other element in its place restores the crystal's order."}, "doubts": ["Some of these results are doubtful; see the notes after them."], "in_the_perfect_crystal": [{"defect": "O as an interstitial", "searched": {"PET-MAD": {"starts": 45, "forms": 6, "paths": 217}, "r²SCAN+rVV10": {"forms": 4, "paths": 7, "further_tops_looked_at": 8}}, "forms": [{"form": "A", "O": {"neighbours_A": {"Si": [1.75, 1.75], "Ti": [1.93]}, "next_atom_beyond_those_A": 2.34, "Voronoi_volume_A3": 9.4, "Bader_charge_e": -1.71}, "over_the_lowest_form_eV": {"r²SCAN+rVV10": 0.0}}, {"form": "B", "O": {"neighbours_A": {"Si": [1.68, 1.68]}, "next_atom_beyond_those_A": 2.23, "Voronoi_volume_A3": 9.7, "Bader_charge_e": -1.77}, "over_the_lowest_form_eV": {"r²SCAN+rVV10": 0.05}}, {"form": "C", "O": {"neighbours_A": {"Si": [1.77, 1.79], "Ti": [1.97, 1.99]}, "next_atom_beyond_those_A": 2.72, "Voronoi_volume_A3": 9.5, "Bader_charge_e": -1.69}, "over_the_lowest_form_eV": {"r²SCAN+rVV10": 0.14}}, {"form": "D", "O": {"neighbours_A": {"Si": [1.65], "Ti": [1.86]}, "next_atom_beyond_those_A": 2.31, "Voronoi_volume_A3": 9.9, "Bader_charge_e": -1.52}, "over_the_lowest_form_eV": {"r²SCAN+rVV10": 0.37}}], "main_hops": [{"hop": 1, "between_forms": ["C", "C"], "atoms_that_move_A": [["O", 1.17]], "O_at_the_top": {"neighbours_A": {"Si": [1.77, 1.79], "Ti": [1.97, 1.99]}, "next_atom_beyond_those_A": 2.72, "Voronoi_volume_A3": 9.5, "Bader_charge_e": -1.69}, "top": "Its higher end, as no barrier was found between the two.", "top_over_its_two_ends_eV": {"r²SCAN+rVV10": [0.0, 0.0]}, "top_over_the_lowest_form_eV": {"r²SCAN+rVV10": 0.14}}, {"hop": 2, "between_forms": ["C", "D"], "atoms_that_move_A": [["O", 0.95]], "O_at_the_top": {"neighbours_A": {"Si": [1.66], "Ti": [1.87, 2.07]}, "next_atom_beyond_those_A": 2.34, "Voronoi_volume_A3": 9.9, "Bader_charge_e": -1.52}, "top_over_its_two_ends_eV": {"r²SCAN+rVV10": [0.33, 0.1]}, "top_over_the_lowest_form_eV": {"r²SCAN+rVV10": 0.47}}], "lowest_route_in_any_direction": {"hops_in_a_repeat": 6, "repeat_A": 4.77, "highest_hop": 2, "migration_barrier_eV": {"r²SCAN+rVV10": 0.47, "rev-vdW-DF2": 0.37, "RPBE+D4": 0.35}}}], "at_the_interface": [{"defect": "O as an interstitial", "searched": {"PET-MAD": {"starts": 205, "forms": 76, "paths": 354}, "r²SCAN+rVV10": {"forms": 18, "paths": 16, "further_tops_looked_at": 63}}, "forms": [{"form": "A", "O": {"height_A": -0.9, "neighbours_A": {"Si": [1.75, 1.75], "Ti": [2.07]}, "next_atom_beyond_those_A": 2.76, "Voronoi_volume_A3": 12.3, "Bader_charge_e": -1.66}, "over_the_lowest_form_eV": {"r²SCAN+rVV10": 0.0}}, {"form": "B", "O": {"height_A": -0.9, "neighbours_A": {"Si": [1.75, 1.77], "Ti": [2.03]}, "next_atom_beyond_those_A": 2.75, "Voronoi_volume_A3": 12.0, "Bader_charge_e": -1.65}, "over_the_lowest_form_eV": {"r²SCAN+rVV10": 0.05}}, {"form": "C", "O": {"height_A": -0.66, "neighbours_A": {"Si": [1.64], "Ti": [1.92]}, "next_atom_beyond_those_A": 2.62, "Voronoi_volume_A3": 14.8, "Bader_charge_e": -1.48}, "over_the_lowest_form_eV": {"r²SCAN+rVV10": 0.28}}, {"form": "D", "O": {"height_A": -0.84, "neighbours_A": {"Si": [1.71, 1.86], "Ti": [2.13]}, "next_atom_beyond_those_A": 2.68, "Voronoi_volume_A3": 13.2, "Bader_charge_e": -1.63}, "over_the_lowest_form_eV": {"r²SCAN+rVV10": 0.5}}, {"form": "E", "O": {"height_A": -0.83, "neighbours_A": {"Si": [1.74, 1.81], "Ti": [2.1]}, "next_atom_beyond_those_A": 2.65, "Voronoi_volume_A3": 12.3, "Bader_charge_e": -1.65}, "over_the_lowest_form_eV": {"r²SCAN+rVV10": 0.72}}, {"form": "F", "O": {"height_A": -0.63, "neighbours_A": {"Si": [1.69], "Ti": [1.92, 2.08]}, "next_atom_beyond_those_A": 2.61, "Voronoi_volume_A3": 12.6, "Bader_charge_e": -1.5, "moment_muB": 0.0}, "over_the_lowest_form_eV": {"r²SCAN+rVV10": 0.77}}, {"form": "G", "O": {"height_A": -0.55, "neighbours_A": {"Si": [1.66], "Ti": [1.87]}, "next_atom_beyond_those_A": 2.55, "Voronoi_volume_A3": 14.2, "Bader_charge_e": -1.44}, "over_the_lowest_form_eV": {"r²SCAN+rVV10": 0.82}}, {"form": "H", "O": {"height_A": -0.64, "neighbours_A": {"Si": [1.69], "Ti": [1.92, 2.05]}, "next_atom_beyond_those_A": 2.6, "Voronoi_volume_A3": 12.9, "Bader_charge_e": -1.51}, "over_the_lowest_form_eV": {"r²SCAN+rVV10": 0.83}}, {"form": "I", "O": {"height_A": -1.53, "neighbours_A": {"Si": [1.75], "Ti": [2.07, 2.16, 2.17]}, "next_atom_beyond_those_A": 2.9, "Voronoi_volume_A3": 12.8, "Bader_charge_e": -1.55}, "atoms_between_sites": ["O", "Si", "Si", "Si"], "host_atoms_well_off_their_sites": 2, "over_the_lowest_form_eV": {"r²SCAN+rVV10": 0.98}}], "main_hops": [{"hop": 1, "between_forms": ["E", "B"], "atoms_that_move_A": [["O", 2.18]], "O_at_the_top": {"height_A": -0.6, "neighbours_A": {"Si": [1.7], "Ti": [1.87]}, "next_atom_beyond_those_A": 2.29, "Voronoi_volume_A3": 12.7, "Bader_charge_e": -1.48}, "top_over_its_two_ends_eV": {"r²SCAN+rVV10": [0.6, 1.27]}, "top_over_the_lowest_form_eV": {"r²SCAN+rVV10": 1.32}}, {"hop": 2, "between_forms": ["D", "H"], "atoms_that_move_A": [["O", 1.68]], "O_at_the_top": {"height_A": -0.74, "neighbours_A": {"Si": [1.69], "Ti": [1.87]}, "next_atom_beyond_those_A": 2.63, "Voronoi_volume_A3": 14.0, "Bader_charge_e": -1.43}, "top_over_its_two_ends_eV": {"r²SCAN+rVV10": [0.88, 0.55]}, "top_over_the_lowest_form_eV": {"r²SCAN+rVV10": 1.38}}, {"hop": 3, "between_forms": ["A", "C"], "atoms_that_move_A": [["O", 2.96]], "O_at_the_top": {"height_A": -0.56, "neighbours_A": {"Si": [1.73], "Ti": [1.88]}, "next_atom_beyond_those_A": 2.23, "Voronoi_volume_A3": 12.4, "Bader_charge_e": -1.47}, "top_over_its_two_ends_eV": {"r²SCAN+rVV10": [1.39, 1.11]}, "top_over_the_lowest_form_eV": {"r²SCAN+rVV10": 1.39}}, {"hop": 4, "between_forms": ["F", "G"], "atoms_that_move_A": [["O", 2.0]], "O_at_the_top": {"height_A": -0.8, "neighbours_A": {"Si": [1.7], "Ti": [1.94]}, "next_atom_beyond_those_A": 2.31, "Voronoi_volume_A3": 13.9, "Bader_charge_e": -1.47, "moment_muB": 0.02}, "top_over_its_two_ends_eV": {"r²SCAN+rVV10": [0.71, 0.67]}, "top_over_the_lowest_form_eV": {"r²SCAN+rVV10": 1.49}}, {"hop": 5, "between_forms": ["A", "E"], "atoms_that_move_A": [["O", 2.37]], "O_at_the_top": {"height_A": -0.57, "neighbours_A": {"Si": [1.64], "Ti": [1.92]}, "next_atom_beyond_those_A": 2.49, "Voronoi_volume_A3": 13.0, "Bader_charge_e": -1.49}, "top_over_its_two_ends_eV": {"r²SCAN+rVV10": [1.52, 0.8]}, "top_over_the_lowest_form_eV": {"r²SCAN+rVV10": 1.52}}, {"hop": 6, "between_forms": ["I", "B"], "atoms_that_move_A": [["O", 2.42], ["Si", 1.32], ["Si", 1.13]], "O_at_the_top": {"height_A": -1.34, "neighbours_A": {"Si": [1.69], "Ti": [1.92]}, "next_atom_beyond_those_A": 2.37, "Voronoi_volume_A3": 12.9, "Bader_charge_e": -1.48}, "top_over_its_two_ends_eV": {"r²SCAN+rVV10": [0.54, 1.47]}, "top_over_the_lowest_form_eV": {"r²SCAN+rVV10": 1.52}}, {"hop": 7, "between_forms": ["A", "I"], "atoms_that_move_A": [["O", 2.1], ["Si", 1.47], ["Si", 0.94]], "O_at_the_top": {"height_A": -1.08, "neighbours_A": {"Si": [1.64], "Ti": [1.92]}, "next_atom_beyond_those_A": 2.75, "Voronoi_volume_A3": 14.1, "Bader_charge_e": -1.47}, "top_over_its_two_ends_eV": {"r²SCAN+rVV10": [1.58, 0.6]}, "top_over_the_lowest_form_eV": {"r²SCAN+rVV10": 1.58}}], "lowest_route_along_[110]": {"hops_in_a_repeat": 4, "repeat_A": {"[110]": 7.14, "the normal to [110]": 4.12}, "highest_hop": 7, "migration_barrier_eV": {"r²SCAN+rVV10": 1.58, "rev-vdW-DF2": 1.53, "RPBE+D4": 1.56}}, "lowest_route_along_the_normal_to_[110]": {"hops_in_a_repeat": 7, "repeat_A": {"[110]": 0.04, "the normal to [110]": 8.25}, "highest_hop": 5, "migration_barrier_eV": {"r²SCAN+rVV10": 1.52, "rev-vdW-DF2": 1.36, "RPBE+D4": 1.35}}}], "result": {"in the perfect crystal": {"migration_barrier_eV": {"r²SCAN+rVV10": 0.47, "rev-vdW-DF2": 0.37, "RPBE+D4": 0.35}}, "along [110]": {"migration_barrier_eV": {"r²SCAN+rVV10": 1.58, "rev-vdW-DF2": 1.53, "RPBE+D4": 1.56}}, "along the normal to [110]": {"migration_barrier_eV": {"r²SCAN+rVV10": 1.52, "rev-vdW-DF2": 1.36, "RPBE+D4": 1.35}}, "segregation_energy_eV_negative_if_bound": {"r²SCAN+rVV10": -2.79, "rev-vdW-DF2": -2.56, "RPBE+D4": -2.86}, "easiest_top_over_the_lowest_state_in_the_perfect_crystal_eV": {"r²SCAN+rVV10": -1.28, "rev-vdW-DF2": -1.2, "RPBE+D4": -1.52}, "easiest_direction_less_the_perfect_crystal_eV": {"r²SCAN+rVV10": 1.05, "rev-vdW-DF2": 0.99, "RPBE+D4": 1.0}, "agreement": "The methods agree on the sign. In r²SCAN+rVV10, rev-vdW-DF2 and RPBE+D4 the migration barrier is higher along the interface. They span 0.06 eV, or 6% of the largest.", "with_the_segregation_energy_counted": {"about": "That difference plus the segregation energy is the change in the activation energy of the flux that this defect carries, while it's dilute and in equilibrium with the perfect crystal. A strongly bound one soon fills its sites, and then gains less. Another defect may carry more.", "easiest_direction_less_the_perfect_crystal_eV": {"r²SCAN+rVV10": -1.74, "rev-vdW-DF2": -1.57, "RPBE+D4": -1.87}, "agreement": "The methods agree on the sign. In r²SCAN+rVV10, rev-vdW-DF2 and RPBE+D4 that flux has a lower activation energy along the interface. They span 0.30 eV, or 16% of the largest."}, "log10_rates": {"about": "The common logarithm of (kT/h) exp(−E/kT), per second, with that migration barrier as E. The prefactor is assumed, and entropies and correlation are left out, so it may be off by a few powers of ten. It's for a defect that is already there.", "at_100_C": {"easiest direction": {"r²SCAN+rVV10": -7.6, "rev-vdW-DF2": -5.5, "RPBE+D4": -5.3, "spread": 2.3}, "perfect crystal": {"r²SCAN+rVV10": 6.5, "rev-vdW-DF2": 7.9, "RPBE+D4": 8.2, "spread": 1.7}}, "at_400_C": {"easiest direction": {"r²SCAN+rVV10": 1.8, "rev-vdW-DF2": 3.0, "RPBE+D4": 3.0, "spread": 1.2}, "perfect crystal": {"r²SCAN+rVV10": 9.6, "rev-vdW-DF2": 10.4, "RPBE+D4": 10.5, "spread": 0.9}}}}, "structures": {"of": "O as an interstitial, at the interface, relaxed in r²SCAN+rVV10", "cell_A": [[7.103, 4.1253, 0.0], [-7.1453, 4.1253, 0.0], [0.7723, -0.3913, 22.6461]], "interface_at_z_A": 11.32, "symbols": "Ti Si Si Ti Si Si Ti Si Si C C C C C C C C C C C C C C C C C C C C C C C C Ti Si Si Ti Si Si Ti Si Si Ti Si Si Ti Si Si Ti Si Si Ti Si Si Ti Si Si Ti Si Si Ti Si Si Ti Si Si Ti Si Si Ti Si Si Ti Si Si Ti Si Si Ti Si Si Ti Si Si Ti Si Si C C C C C C C C C C C C C C C C C C C C C C C C O", "lowest_form_A": [[5.09, 2.51, 19.55], [-1.91, 3.84, 19.6], [0.21, 5.31, 19.6], [2.7, 6.63, 19.55], [2.84, 3.84, 19.6], [4.98, 5.29, 19.6], [0.35, 2.51, 19.55], [7.57, 3.85, 19.59], [2.6, 1.17, 19.6], [5.11, 3.87, 16.16], [3.92, 3.18, 16.2], [3.93, 1.81, 16.22], [2.75, 1.12, 16.25], [2.74, 3.87, 16.24], [1.55, 3.18, 16.24], [1.56, 1.81, 16.23], [0.37, 1.12, 16.19], [7.48, 3.87, 16.18], [6.3, 3.18, 16.14], [1.54, 5.94, 16.24], [0.35, 5.25, 16.19], [0.36, 3.87, 16.21], [-0.83, 3.18, 16.19], [-0.82, 1.81, 16.18], [5.1, 5.25, 16.18], [-0.84, 5.93, 16.16], [-2.02, 5.25, 16.19], [-2.02, 3.87, 16.21], [-3.2, 3.18, 16.25], [3.91, 5.93, 16.24], [2.73, 5.25, 16.25], [-4.39, 3.87, 16.27], [1.53, 7.31, 16.24], [-3.23, 4.57, 21.66], [-0.86, 3.17, 21.71], [-0.85, 5.96, 21.71], [1.52, 4.57, 21.66], [3.88, 3.17, 21.71], [3.9, 5.96, 21.7], [6.27, 4.57, 21.67], [1.49, 7.3, 21.7], [1.55, 1.84, 21.71], [-1.64, 4.96, 1.18], [-1.59, 2.21, 1.18], [0.71, 3.58, 1.18], [3.11, 4.96, 1.18], [3.16, 2.21, 1.18], [5.46, 3.57, 1.18], [0.76, 0.83, 1.17], [0.76, 6.34, 1.18], [-4.04, 3.57, 1.18], [-2.82, 2.89, 3.29], [-0.46, 1.5, 3.3], [-0.42, 4.29, 3.3], [1.93, 2.9, 3.29], [-2.87, 5.62, 3.3], [4.33, 4.28, 3.29], [-0.46, 7.01, 3.3], [1.88, 5.63, 3.29], [-5.17, 4.29, 3.29], [-0.46, 2.89, 5.41], [6.67, 4.28, 5.43], [1.89, 1.52, 5.4], [4.3, 2.9, 5.41], [-2.78, 4.29, 5.41], [-0.48, 5.62, 5.45], [1.9, 7.02, 5.42], [1.92, 4.31, 5.43], [4.26, 5.6, 5.41], [5.46, 4.92, 7.59], [-6.32, 3.68, 7.5], [0.72, 2.25, 7.52], [-4.0, 5.0, 7.54], [-1.65, 3.52, 7.57], [-1.7, 6.26, 7.5], [0.74, 4.99, 7.64], [3.03, 3.49, 7.5], [-3.9, 2.38, 7.49], [0.75, 0.91, 9.67], [3.18, 5.07, 9.34], [-4.15, 3.64, 9.7], [-1.77, 4.89, 9.7], [-1.56, 2.24, 9.76], [0.52, 3.51, 9.61], [5.1, 4.0, 10.76], [3.32, 2.38, 9.68], [-0.33, 6.9, 9.36], [3.92, 4.55, 12.9], [2.73, 5.24, 13.02], [2.75, 2.48, 13.02], [1.56, 3.17, 13.1], [1.55, 4.55, 13.06], [0.37, 5.23, 12.94], [0.38, 2.48, 13.05], [-0.81, 3.17, 12.96], [6.31, 4.55, 12.82], [5.11, 5.24, 12.86], [0.36, 6.6, 12.89], [-0.83, 7.3, 12.77], [-0.82, 4.54, 12.86], [-2.01, 5.22, 12.75], [-2.0, 2.49, 12.93], [-3.19, 3.17, 12.97], [-2.02, 6.61, 12.71], [3.93, 3.17, 12.84], [-3.2, 4.54, 12.9], [-4.38, 5.24, 13.0], [2.73, 6.61, 13.03], [1.54, 7.29, 13.0], [-5.57, 4.55, 13.0], [0.39, 1.12, 12.95], [1.74, 2.56, 10.42]], "top_of_the_easiest_route_A": [[5.09, 2.51, 19.55], [-1.91, 3.84, 19.6], [0.21, 5.31, 19.6], [2.7, 6.63, 19.55], [2.84, 3.84, 19.6], [4.98, 5.29, 19.6], [0.35, 2.51, 19.55], [7.57, 3.85, 19.59], [2.6, 1.17, 19.6], [5.11, 3.87, 16.16], [3.92, 3.18, 16.2], [3.93, 1.81, 16.22], [2.75, 1.12, 16.25], [2.74, 3.87, 16.24], [1.55, 3.18, 16.24], [1.56, 1.81, 16.23], [0.37, 1.12, 16.19], [7.48, 3.87, 16.18], [6.3, 3.18, 16.14], [1.54, 5.94, 16.24], [0.35, 5.25, 16.19], [0.36, 3.87, 16.21], [-0.83, 3.18, 16.19], [-0.82, 1.81, 16.18], [5.1, 5.25, 16.18], [-0.84, 5.93, 16.16], [-2.02, 5.25, 16.19], [-2.02, 3.87, 16.21], [-3.2, 3.18, 16.25], [3.91, 5.93, 16.24], [2.73, 5.25, 16.25], [-4.39, 3.87, 16.27], [1.53, 7.31, 16.24], [-3.22, 4.58, 21.65], [-0.85, 3.18, 21.7], [-0.84, 5.98, 21.7], [1.53, 4.58, 21.65], [3.9, 3.18, 21.7], [3.92, 5.97, 21.69], [6.28, 4.58, 21.66], [1.5, 7.31, 21.7], [1.56, 1.85, 21.7], [-1.6, 4.97, 1.17], [-1.55, 2.23, 1.17], [0.74, 3.6, 1.17], [3.15, 4.98, 1.17], [3.2, 2.23, 1.17], [5.5, 3.59, 1.18], [0.8, 0.85, 1.17], [0.8, 6.36, 1.17], [-4.0, 3.59, 1.17], [-2.77, 2.91, 3.28], [-0.41, 1.53, 3.28], [-0.37, 4.32, 3.29], [1.98, 2.93, 3.28], [-2.82, 5.64, 3.28], [4.38, 4.32, 3.29], [-0.42, 7.04, 3.3], [1.93, 5.66, 3.29], [-5.12, 4.31, 3.28], [-0.4, 2.92, 5.39], [6.72, 4.31, 5.42], [1.96, 1.54, 5.36], [4.37, 2.92, 5.37], [-2.7, 4.3, 5.38], [-0.41, 5.65, 5.45], [1.98, 7.05, 5.42], [2.0, 4.35, 5.41], [4.31, 5.64, 5.44], [5.53, 4.96, 7.61], [-6.27, 3.73, 7.47], [0.81, 2.28, 7.5], [-3.95, 5.01, 7.45], [-1.57, 3.55, 7.54], [-1.66, 6.31, 7.49], [0.81, 5.04, 7.64], [3.11, 3.46, 7.43], [-3.86, 2.4, 7.58], [0.84, 1.0, 9.66], [3.04, 4.89, 9.33], [-4.1, 3.86, 9.75], [-1.71, 4.93, 9.64], [-1.93, 2.27, 9.73], [0.72, 3.57, 9.57], [5.02, 3.96, 10.73], [3.3, 2.19, 9.64], [-0.27, 6.98, 9.36], [3.92, 4.55, 12.86], [2.72, 5.24, 12.97], [2.74, 2.48, 13.02], [1.56, 3.17, 13.17], [1.55, 4.54, 13.05], [0.36, 5.23, 12.94], [0.37, 2.48, 13.24], [-0.82, 3.17, 13.12], [6.31, 4.55, 12.91], [5.11, 5.24, 12.89], [0.36, 6.6, 12.89], [-0.83, 7.3, 12.78], [-0.83, 4.54, 12.92], [-2.02, 5.22, 12.78], [-2.0, 2.49, 13.02], [-3.19, 3.17, 13.0], [-2.03, 6.6, 12.7], [3.92, 3.17, 12.81], [-3.2, 4.55, 12.94], [-4.39, 5.24, 13.05], [2.72, 6.61, 13.0], [1.53, 7.3, 13.01], [-5.58, 4.55, 13.1], [0.38, 1.11, 13.14], [0.35, 2.5, 10.75]]}, "notes_on_the_results": {"doubts": ["For O as an interstitial, at the interface: in RPBE+D4, the program warns that its dispersion energy at its highest point along the normal to [110] may not compare with other structures'."]}, "run_times": ["r²SCAN+rVV10 stresses of the perfect crystal, for its lattice, in the DFT code (6 atoms): 131 s on 16 vCPUs (AMD EPYC).", "search for forms and paths on the learned potential PET-MAD (112 atoms): 5,660 s on 16 vCPUs (AMD EPYC).", "r²SCAN+rVV10 relaxations of forms, paths and saddles in the DFT code, 50 runs (97 to 112 atoms): 66 to 2,652 s each on 8 vCPUs (AMD EPYC, AMD EPYC 9755, Intel Xeon, Intel Xeon 6975P-C).", "search for forms and paths on the learned potential PET-MAD, 21 runs (97 to 112 atoms): 3 to 2,652 s each on 8 vCPUs (AMD EPYC, Intel Xeon).", "r²SCAN+rVV10 single point, with a search for lower electronic states, in the DFT code, 21 runs (96 to 112 atoms): 373 to 1,571 s each on 8 vCPUs (AMD EPYC, AMD EPYC 9755, Intel Xeon).", "r²SCAN+rVV10 single point, with a search for lower electronic states, in the DFT code, in which at least one calculation stopped for want of memory, 2 runs (112 atoms): 1,042 to 1,139 s each on 8 vCPUs (AMD EPYC 9755).", "r²SCAN+rVV10 single point, with a search for lower electronic states, in the DFT code, 2 runs (112 atoms): 37 to 38 s each on one H100.", "rev-vdW-DF2 stresses of the perfect crystal, for its lattice, in the DFT code (6 atoms): 64 s on 16 vCPUs (AMD EPYC).", "rev-vdW-DF2 single point, with a search for lower electronic states, in the DFT code, 11 runs (96 to 112 atoms): 206 to 474 s each on 8 vCPUs (AMD EPYC, AMD EPYC 9755, Intel Xeon).", "RPBE+D4 stresses of the perfect crystal, for its lattice, in the DFT code (6 atoms): 67 s on 16 vCPUs (AMD EPYC).", "RPBE+D4 single point, with a search for lower electronic states, in the DFT code, 11 runs (96 to 112 atoms): 203 to 420 s each on 8 vCPUs (AMD EPYC, AMD EPYC 9755)."]}